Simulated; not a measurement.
{"film": "amorphous In–Ga–Zn oxide (In:Ga:Zn = 1:3:2)", "defect": "an oxygen vacancy", "series": "Oxygen vacancies in amorphous In–Ga–Zn oxide (In:Ga:Zn = 1:3:2), from site to site", "method": "Plane-wave PAW DFT in our DFT code, at the one k-point (¼, ¼, ¼) and at the film's own fixed lattice. r²SCAN found the structures, with the middle of a smooth cutoff at 330 eV in the searches and then at 540 eV. HSE06, DD-PBE0 and HISS are single points at those structures, at 510 eV. DD-PBE0 has 1/ε∞ = 0.294 of exact exchange, by the film's calculated ε∞, and HISS is a double range-separated hybrid. An even number of electrons was relaxed without spin, and then tested for a lower magnetic state in r²SCAN, but in the hybrids only at saddles with a narrow gap. \"HSE06, relaxed\" is no single point, but has each structure converged again in HSE06. At each charge DFT relaxed starting structures about the site, and for a full shell that stayed there a learned potential proposed more. The lowest form at the site was taken, which needn't be the lowest in the cell. Where hops were searched, it then settled, step by step, into any lower minimum that it reaches with its electrons kept, either over less than 0.2 eV or, if that minimum is no hop away, by a way no higher than its lowest hop. Values are for the settled form unless they say otherwise. A vacancy lies at that O site of the perfect film which is left over when all O are matched to those by the least movement, so it can move while trapped electrons stay on some of the same metals. An ionised one often settles at another site, and its main level then includes that move. Annealing, which wasn't done, would let an ionised one find lower sites and the glass close up further about it, and so raise its levels. A hop moves an O or H by over 1.5 Å to another site, or changes what an H is bonded to. It keeps any trapped electrons at every minimum and saddle on its way, and in r²SCAN has a barrier back of at least 0.15 eV. Its barrier is r²SCAN's highest saddle over the start, with no zero-point energy or correction for images. Where it has several, those within 0.1 eV of that one were tested too, and some lower ones, as where its prefactor is large. Its rate adds the waiting time over any of them that lengthens the wait by a quarter or more in some method. An untested one may still be the slowest. A rate is along that one way, and counts no time in any minimum but the start. A hop's end may fall further. A single hop may be undone, so these aren't the activation energies of diffusion. Climbing-image nudged elastic bands (NEBs) ran towards the likeliest neighbouring minima. A saddle was sought at each hump, and any that converged was relaxed down both sides, until saddles, or NEBs with no hump, joined the two ends, or a few rounds had run. The lowest hops found are given, with each sort of end in turn. Rates are from harmonic transition-state theory with quantum modes and no thermal expansion, times Skodje and Truhlar's tunnelling factor for a parabolic barrier. A prefactor is one saddle's rate divided by exp(−barrier/kT), so it includes the zero-point energy, which the barrier leaves out. Every method's rate has r²SCAN's prefactor, in which any other mode within 15 cm⁻¹ of zero counts as 15. The modes are the whole cell's, at the lower cutoff. Structures and charges are r²SCAN's. In, Ga and Zn count as bonded to O within 2.65, 2.35 and 2.5 Å, and to H within 2.45, 2.2 and 2.25. A bond to O is broken or made if it passes that by 0.15 Å on both sides. Coordinates are in Å from the O, the vacant site, the H or the middle of two H.", "film's_making": "The film is modelled by 8 cubic, periodic and stoichiometric cells of 168 atoms, with no surface and no hydrogen of their own. A learned potential cooled each from a melt, at 10 K/ps from 1,900 to 700 K, at no pressure. r²SCAN relaxed the cells to zero pressure, though a cube keeps a shear stress of about 1 GPa, and aged them: it put a vacancy (neutral, and +2) or a proton at each O, or a hydride beside each metal atom, relaxed, undid that and relaxed again, and kept any form that was over 0.04 eV lower with no O–O or metal–metal bond. A wider search can still find lower ones. A sputtered or ALD film isn't made so, and its structure may differ.", "known_errors": "At 34 sites r²SCAN's search was repeated with twice the effort and another seed. Of their 50 lowest barriers, 37 stayed within 0.05 eV. The rest moved by a median of 24%, and three several-fold, mostly as the defect began in another form. At the full cutoff and with opposite finite differences, 12 hops' r²SCAN prefactors moved by 0.08 of a decade (root mean square; 20%), but the harmonic approximation itself wasn't tested. Converged again in cells eight times as large, in r²SCAN at the lower cutoff, 61 barriers moved by 0.10 eV (root mean square; 12% of their mean), and most where the defect rearranges the film widely. Nine more had saddles whose filled level lay over r²SCAN's conduction edge or within 0.3 eV of it, and at least four of those ionised. Even with their electrons kept at the defect, the nine fell by 25% on average (17% in HSE06 at those structures), and two by over 75%. At the same structures, 31 r²SCAN barriers differed in VASP by 0.05 eV (root mean square; 6%). Against the RPA at the same structures, 36 barriers of defects with H were on average 12% lower in r²SCAN, and 7 to 8% in HSE06 and DD-PBE0, while HISS's scattered by 12%. For 24 of bare vacancies, the root mean square difference was 5% in HSE06 and DD-PBE0, 10% in r²SCAN and 14% in HISS. ", "lab_check": "We found no measured barrier or rate that is known to be this defect's, so these values are unchecked. Models of films' anneals and transistors' drift that were built on like calculations have missed their tests against measurements.", "cell": {"atoms": "In12 Ga36 Zn24 O96", "side_Å": 12.78, "film's_density_g/cm³": 5.48}, "site": "cell 3, site 119 (InGaZn), an O that was chosen at random, apart from its cell's others", "charges": [{"charge": "+2", "start": {"vacant_O_site_in_the_perfect_film": {"its_metals_(and_how_many_O_each_has)": "Ga at 1.84 Å (4 O), Zn at 1.88 Å (3 O), In at 2.22 Å (6 O)", "Bader_charge_e": -1.3, "electron's_potential_energy_over_the_mean_at_O_eV": -0.0}}, "search": "13 relaxations at neighbouring places, 38 NEBs and 32 saddles", "hops": [{"hop": "the vacancy moves", "saddles_on_the_way": 4, "film's_change": {"furthest_move": "O by 2.29 Å", "move_over_0.5_Å": "16 O, 3 Ga and 6 Zn", "bonds_broken": "3 In–O, 6 Ga–O and 8 Zn–O", "bonds_made": "2 In–O, 4 Ga–O and 11 Zn–O"}, "saddle": {"its_unstable_mode_moves_most": "O", "moving_O's_metals": "Ga at 1.82 Å (5 O), In at 2.06 Å (5 O)", "atoms_within_3.5_Å_of_the_moving_O_xyz": "O 0.00 0.00 0.00; Ga 1.35 1.00 0.70; In -0.36 -1.78 -0.98; O 2.25 0.97 -1.12; O 0.57 1.42 2.37; O -2.38 -1.17 -1.10; O 0.17 -2.09 2.02; Ga -3.06 0.30 -0.05; O -2.57 0.32 1.68; Zn -1.44 1.57 -2.39; O 2.55 -0.30 1.92; In 2.14 -2.20 0.97; O 0.40 -1.34 -2.94; Zn -1.79 -1.33 2.40; Zn 1.75 0.11 -2.80; Zn -1.36 1.51 2.61; O 1.44 -2.92 -0.82; O -2.74 1.99 -0.81", "imaginary_wavenumber_cm⁻¹": 38}, "end": {"metals_about_the_emptied_site": "In2GaZn"}, "end_over_the_start_eV": {"r²SCAN": -1.13, "HSE06": -1.06, "DD-PBE0": -1.02, "HISS": -0.98, "HSE06, relaxed": -1.06}, "barrier_eV": {"r²SCAN": 0.24, "HSE06": 0.32, "DD-PBE0": 0.35, "HISS": 0.47, "HSE06, relaxed": 0.32}, "barrier's_range_across_methods": {"eV": 0.24, "percent_of_their_mean": 70}, "zero-point_change_eV": -0.04, "rates": {"100 °C": {"prefactor_THz": 11.0, "log10_of_the_rate_per_second": {"r²SCAN": 9.8, "HSE06": 8.8, "DD-PBE0": 8.3, "HISS": 6.6, "HSE06, relaxed": 8.7}, "range_in_decades": 3.2}, "250 °C": {"prefactor_THz": 9.1, "log10_of_the_rate_per_second": {"r²SCAN": 10.7, "HSE06": 9.9, "DD-PBE0": 9.6, "HISS": 8.4, "HSE06, relaxed": 9.9}, "range_in_decades": 2.3}, "400 °C": {"prefactor_THz": 8.4, "log10_of_the_rate_per_second": {"r²SCAN": 11.1, "HSE06": 10.6, "DD-PBE0": 10.3, "HISS": 9.4, "HSE06, relaxed": 10.5}, "range_in_decades": 1.8}}}, {"hop": "the vacancy moves", "saddles_on_the_way": 3, "at_the_highest": "a rearrangement on the way", "film's_change": {"furthest_move": "O by 2.59 Å", "move_over_0.5_Å": "13 O, 5 Ga, 5 Zn and 1 In", "bonds_broken": "7 Ga–O and 8 Zn–O", "bonds_made": "4 Ga–O and 8 Zn–O"}, "saddle": {"its_unstable_mode_moves_most": "O", "moving_O's_metals": "Ga at 1.79 Å (4 O), Zn at 1.94 Å (5 O), Zn at 1.97 Å (4 O)", "atoms_within_3.5_Å_of_the_moving_O_xyz": "O 0.00 0.00 0.00; Ga -1.01 -0.10 -1.47; Zn 0.53 1.16 1.46; Zn 0.24 -1.67 1.00; Ga 2.65 0.46 -0.78; O 2.52 1.00 0.93; O 0.79 -0.60 2.69; O 2.29 -1.20 -1.26; O -0.92 1.65 -2.21; O -0.40 -1.56 -2.51; O -2.66 -0.90 -1.32; O -0.64 -3.18 0.22; O 0.24 3.12 0.95; O -0.98 1.58 2.71; Zn -2.63 0.73 1.88; O 2.04 -2.55 0.99", "imaginary_wavenumber_cm⁻¹": 68}, "end": {"metals_about_the_emptied_site": "Ga2Zn2"}, "end_over_the_start_eV": {"r²SCAN": -1.17, "HSE06": -1.21, "DD-PBE0": -1.22, "HISS": -1.33}, "barrier_eV": {"r²SCAN": 0.63, "HSE06": 0.69, "DD-PBE0": 0.73, "HISS": 0.82, "HSE06, relaxed": 0.69}, "barrier's_range_across_methods": {"eV": 0.19, "percent_of_their_mean": 27}, "zero-point_change_eV": -0.07, "rates": {"100 °C": {"prefactor_THz": 480.0, "log10_of_the_rate_per_second": {"r²SCAN": 6.2, "HSE06": 5.4, "DD-PBE0": 4.8, "HISS": 3.6, "HSE06, relaxed": 5.4}, "range_in_decades": 2.6}, "250 °C": {"prefactor_THz": 380.0, "log10_of_the_rate_per_second": {"r²SCAN": 8.5, "HSE06": 8.0, "DD-PBE0": 7.5, "HISS": 6.7, "HSE06, relaxed": 8.0}, "range_in_decades": 1.8}, "400 °C": {"prefactor_THz": 350.0, "log10_of_the_rate_per_second": {"r²SCAN": 9.8, "HSE06": 9.4, "DD-PBE0": 9.1, "HISS": 8.4, "HSE06, relaxed": 9.4}, "range_in_decades": 1.4}}, "notes": ["At the end, relaxing in HSE06 led to another structure, with a move of 0.6 Å, so that has no value."]}, {"hop": "the vacancy moves", "saddles_on_the_way": 2, "film's_change": {"furthest_move": "O by 3.02 Å", "move_over_0.5_Å": "14 O, 6 Zn, 4 Ga and 2 In", "bonds_broken": "2 In–O, 3 Ga–O and 9 Zn–O", "bonds_made": "3 In–O, 5 Ga–O and 5 Zn–O"}, "saddle": {"its_unstable_mode_moves_most": "O", "moving_O's_metals": "Zn at 1.87 Å (5 O), Zn at 1.98 Å (4 O), Zn at 2.08 Å (5 O)", "atoms_within_3.5_Å_of_the_moving_O_xyz": "O 0.00 0.00 0.00; Zn -1.76 -0.62 -0.08; Zn 0.21 1.56 -1.20; Zn 1.32 -1.27 -0.98; O 2.35 -0.80 0.72; Ga 1.17 -0.63 2.33; O 1.86 2.21 -0.23; Ga 2.79 1.02 0.76; O -2.82 0.73 -1.11; O 0.60 -2.34 2.08; O 0.24 -3.07 -1.10; O 1.80 -0.42 -2.72; O -0.68 1.32 -2.99; O -2.38 -1.80 -1.69", "imaginary_wavenumber_cm⁻¹": 54}, "end": {"metals_about_the_emptied_site": "GaZn3"}, "end_over_the_start_eV": {"r²SCAN": -0.39, "HSE06": -0.48, "DD-PBE0": -0.5, "HISS": -0.59, "HSE06, relaxed": -0.47}, "barrier_eV": {"r²SCAN": 0.71, "HSE06": 0.69, "DD-PBE0": 0.72, "HISS": 0.78, "HSE06, relaxed": 0.7}, "barrier's_range_across_methods": {"eV": 0.08, "percent_of_their_mean": 12}, "zero-point_change_eV": -0.02, "other_saddles_that_slow_it": [{"over_r²SCAN's_highest_eV": {"r²SCAN": -0.01, "HSE06": 0.04, "DD-PBE0": 0.06, "HISS": 0.1}, "imaginary_wavenumber_cm⁻¹": 35, "zero-point_change_eV": -0.05, "prefactor_THz": {"100 °C": 50.0, "250 °C": 41.0, "400 °C": 37.0}}], "rates": {"100 °C": {"prefactor_THz": 3.0, "log10_of_the_rate_per_second": {"r²SCAN": 2.8, "HSE06": 3.0, "DD-PBE0": 2.6, "HISS": 1.6, "HSE06, relaxed": 3.0}, "range_in_decades": 1.4}, "250 °C": {"prefactor_THz": 2.7, "log10_of_the_rate_per_second": {"r²SCAN": 5.5, "HSE06": 5.7, "DD-PBE0": 5.4, "HISS": 4.7, "HSE06, relaxed": 5.7}, "range_in_decades": 1.0}, "400 °C": {"prefactor_THz": 2.6, "log10_of_the_rate_per_second": {"r²SCAN": 7.1, "HSE06": 7.2, "DD-PBE0": 7.0, "HISS": 6.4, "HSE06, relaxed": 7.1}, "range_in_decades": 0.7}}, "notes": ["Its rates count the other saddle given too, while the barrier and the prefactor beside them are those of r²SCAN's highest alone. A height over it is from single points at both saddles, as the search left them, with spin tested only at a narrow gap. Relaxed HSE06 takes HSE06's."]}]}, {"charge": "0", "start": {"vacant_O_site_in_the_perfect_film": {"its_metals_(and_how_many_O_each_has)": "Ga at 1.84 Å (4 O), Zn at 1.88 Å (3 O), In at 2.22 Å (6 O)", "Bader_charge_e": -1.3, "electron's_potential_energy_over_the_mean_at_O_eV": -0.0}, "trapped_electrons": {"of_the_highest_filled_level": "Ga with 3 O has 22% (and gains 0.75 e), Zn with 3 O has 18% (and gains 0.40 e)", "closest_of_those_metals": "Ga–Zn at 2.53 Å, against 3.16 in the perfect film"}}, "search": "14 relaxations at neighbouring places, 13 NEBs and 16 saddles", "ionising": "It can give electrons to the conduction band. In r²SCAN the lowest such way found has its top 1.11 eV over the start. That is only an upper bound, and has no rate, since the band lies well over its true edge at this k-point. That way is lower than any hop that was found at this charge, so in r²SCAN it would probably ionise first.", "hops": [{"hop": "the vacancy moves", "saddles_on_the_way": 2, "film's_change": {"furthest_move": "O by 3.14 Å", "move_over_0.5_Å": "1 O, 1 Ga, 1 Zn and 1 In", "bonds_broken": "2 In–O and 3 Zn–O", "bonds_made": "1 In–O, 1 Ga–O and 2 Zn–O"}, "saddle": {"its_unstable_mode_moves_most": "Ga", "moving_O's_metals": "Ga at 1.95 Å (4 O), Zn at 2.09 Å (4 O), Ga at 2.15 Å (5 O), In at 2.31 Å (5 O)", "atoms_within_3.5_Å_of_the_moving_O_xyz": "O 0.00 0.00 0.00; Ga 1.30 1.14 0.89; Zn -0.16 1.43 -1.52; Ga -2.11 -0.16 0.41; In 0.30 -2.25 -0.47; O -1.76 -1.84 -0.56; O 2.69 0.58 -0.48; O -1.90 -0.13 2.23; O -2.45 1.63 -0.03; O 1.22 0.94 2.74; O 1.09 -1.78 -2.37; O 0.94 0.74 -3.03; Zn 2.44 -0.30 -2.24; Zn -0.71 1.05 3.23", "imaginary_wavenumber_cm⁻¹": 133}, "end": {"trapped_electrons": {"of_the_highest_filled_level": "In with 4 O has 30% (and gains 0.88 e), In with 5 O has 6% (and gains 0.16 e)", "closest_of_those_metals": "In–In at 2.88 Å, against 3.08 in the perfect film"}, "metals_about_the_emptied_site": "In2Ga"}, "end_over_the_start_eV": {"r²SCAN": 0.1, "HSE06": 0.07, "DD-PBE0": 0.06, "HISS": 0.03}, "barrier_eV": {"r²SCAN": 1.12, "HSE06": 1.38, "DD-PBE0": 1.56, "HISS": 1.89, "HSE06, relaxed": 1.4}, "barrier's_range_across_methods": {"eV": 0.76, "percent_of_their_mean": 52}, "zero-point_change_eV": -0.08, "other_saddles_that_slow_it": [{"over_r²SCAN's_highest_eV": {"r²SCAN": -0.27, "HSE06": -0.5, "DD-PBE0": -0.67, "HISS": -0.93}, "imaginary_wavenumber_cm⁻¹": 88, "zero-point_change_eV": 0.0, "prefactor_THz": {"100 °C": 8.9, "250 °C": 9.3, "400 °C": 9.5}}], "rates": {"100 °C": {"prefactor_THz": 1600.0, "log10_of_the_rate_per_second": {"DD-PBE0": -5.8, "HISS": -10.3}, "range_in_decades": 4.4}, "250 °C": {"prefactor_THz": 1200.0, "log10_of_the_rate_per_second": {"DD-PBE0": 0.1, "HISS": -3.1}, "range_in_decades": 3.2}, "400 °C": {"prefactor_THz": 1100.0, "log10_of_the_rate_per_second": {"DD-PBE0": 3.4, "HISS": 0.9}, "range_in_decades": 2.5}}, "notes": ["At the saddle, in r²SCAN, HSE06 and relaxed HSE06, the highest filled level lies over the conduction edge or within 0.3 eV of it, so in a larger cell the band may take its electrons.", "At the end, relaxing in HSE06 led to another structure, with a move of 0.8 Å, so that has no value.", "Its prefactor is unusually large, as the modes are much softer at the saddle. The harmonic rate may be too high.", "Its rates count the other saddle given too, while the barrier and the prefactor beside them are those of r²SCAN's highest alone. A height over it is from single points at both saddles, as the search left them, with spin tested only at a narrow gap."]}]}], "note_on_the_runs": "A run of rough relaxations has up to four, with the time of all and the steps of the longest.", "run_times": ["rough r²SCAN relaxations of a search, in our DFT code, 8 runs (167 atoms): 75 to 458 s each on 8 vCPUs (AMD EPYC).", "rough r²SCAN bands, with their saddles and descents, in our DFT code, 51 runs (167 atoms): 90 to 1,776 s each on 8 vCPUs (AMD EPYC, Intel Xeon).", "r²SCAN saddle search and single point, in our DFT code, 5 runs (167 atoms): 258 to 362 s each on 8 vCPUs (AMD EPYC).", "single points in HSE06, DD-PBE0, HISS, with the search for lower states, in our DFT code, 6 runs (167 atoms): 36 to 59 s each on one H200.", "HSE06 saddle search and single point, in our DFT code, 4 runs (167 atoms): 36 to 39 s each on one H200.", "r²SCAN relaxation and single point, in our DFT code, 4 runs (167 atoms): 203 to 244 s each on 8 vCPUs (AMD EPYC).", "HSE06 relaxation and single point, in our DFT code, 4 runs (167 atoms): 20 to 40 s each on one H200.", "the whole cell's rough r²SCAN force constants, by finite differences, in our DFT code, 6 runs (167 atoms): 156 to 194 s each on one H200.", "single points in HSE06, DD-PBE0, HISS, with the search for lower states, in our DFT code, 2 runs (167 atoms): 45 to 106 s each on one H100.", "the whole cell's rough r²SCAN force constants, by finite differences, in our DFT code, 2 runs (167 atoms): 168 to 179 s each on one H100.", "single points in r²SCAN, HSE06, DD-PBE0, HISS, with the search for lower states, in our DFT code, 5 runs (167 atoms): 40 to 109 s each on one H100."]}